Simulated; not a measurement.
{"material": "P6₃/mmc CaIn₂P₂(0001) on Fm-3m CeO₂(111)", "family": "junctions of semiconductors and insulators", "design": {"substrate": "CeO2", "film": "CaIn2P2", "fit": 1}, "method": "One abrupt interface between two stoichiometric slabs in vacuum, at 0 K, with the film strained to the substrate. Indices are on the axes of each space group's standard setting. Each crystal was relaxed beforehand in r²SCAN+rVV10 in VASP. The learned potential PET-MAD ranked its faces and endings, and with D3 chose the arrangement, and but for magnetic metals and some other magnets set the film's thinning and inner displacements and each slab's far face, which DFT holds as they are. r²SCAN+rVV10 in our DFT code (PAW, 480 eV, dipole correction) relaxed up to 6 Å on each side of the interface, and the same atoms of each slab alone, for up to three pairs of endings. The values are those of the pair with the highest work of separation less the cost of its two cuts, which is the potential's less what the bare slabs gain in DFT. Band edges are those of the unstrained bulk crystals in HSE06, plus any spin–orbit shift from r²SCAN in VASP, lined up by the atoms' potentials in each slab's middle, and followed to the interface along any field there.", "check_against_measurements": {"summary": "The valence offsets were compared with published measurements on 103 pairs, whatever face was measured, and the conduction offsets on 40, many of them derived from measured gaps. They were 0.91 and 0.93 eV off (root mean square). Half of the valence offsets were within 0.38 eV, but 19 missed by over 1 eV, and the worst by 3.9 eV. Sorted afterwards, those with a face that is said to be made neutral by a partly filled plane, or with a warning of a field, did no better than predicting no change, and those with a gap of over 6 eV were about 1.2 eV off. The work and the dipole are unchecked. About a fifth of the library was added after this comparison: most of its magnets, ordered alloys and semimetals, every crystal of over 24 atoms, and those with Pr, Nd or a noble gas.", "properties": {"valence offset": {"bar": "missed, with a mean error in a change of 0.92 eV, against a bar of 0.35 and 1.76 for predicting no change", "least_change_taken_as_resolved": "0.95 eV"}, "conduction offset": {"bar": "missed, with a mean error in a change of 0.70 eV, against a bar of 0.35 and 1.42 for predicting no change", "least_change_taken_as_resolved": "0.95 eV"}}}, "warnings": ["Nothing tests how far the two crystals would react in time, or whether this interface could be grown. Other faces, endings or oxygen contents can give very different values."], "caution": "Some of these results are doubtful; see the notes after them.", "substrate": {"formula": "CeO2", "space_group": "Fm-3m", "lattice_lengths_A": [5.422, 5.422, 5.422], "face": "(111)", "cells_in_the_ending": 1, "outer_planes_before_relaxing": "O, Ce at 0.8 Å, O at 1.6 Å", "on_the_relaxed_bare_face": "each element's outermost atom lies at a depth of 0.0 Å for O and 0.8 Å for Ce", "hse06_gap_eV": 3.48, "r2scan_rvv10_gap_without_spin_orbit_coupling_eV": 2.23, "spin_orbit_coupling_included": true, "bare_ionisation_energy_eV": 7.21, "bare_electron_affinity_eV": 3.73}, "film": {"formula": "CaIn2P2", "space_group": "P6_3/mmc", "lattice_lengths_A": [4.036, 4.036, 17.422], "face": "(0001)", "cells_in_the_ending": 1, "outer_planes_before_relaxing": "In, P at 1.2 Å, Ca at 3.0 Å", "on_the_relaxed_bare_face": "each element's outermost atom lies at a depth of 0.0 Å for In, 1.3 Å for P and 3.1 Å for Ca", "note": "The lattice lengths are the unstrained crystal's, and the bare levels the strained film's.", "hse06_gap_eV": 1.14, "r2scan_rvv10_gap_without_spin_orbit_coupling_eV": 0.86, "spin_orbit_coupling_included": true, "bare_ionisation_energy_eV": 4.2, "bare_electron_affinity_eV": 3.06}, "fit": "1 cell of CaIn₂P₂(0001) on 1 of CeO₂(111), with [2-1-10] along [10-1], in 12.7 Å² and 33 atoms; the film is strained by −5.0% and −5.0% in the plane and +3.4% along its normal", "values": {"valence_offset_eV": 2.1, "conduction_offset_eV": -0.24, "work_of_separation_J_per_m2": 1.65, "shortest_distance_across_A": 2.04, "interface_dipole_eV": -0.91, "alignment": "straddling (type I), with the lower conduction edge in CaIn₂P₂ and the higher valence edge in CaIn₂P₂"}, "standard_errors": {"valence_offset_eV": 0.2, "conduction_offset_eV": 0.2, "interface_dipole_eV": 0.2}, "definitions": {"valence_offset_eV": "The film's valence edge less the substrate's.", "conduction_offset_eV": "The film's conduction edge less the substrate's.", "work_of_separation_J_per_m2": "The energy to part the interface into two relaxed slabs, with the film still strained.", "shortest_distance_across_A": "The shortest distance between an atom of the substrate and one of the film.", "interface_dipole_eV": "How far joining raises the film's levels against the substrate's, from where a common vacuum level puts them.", "standard_errors": "Rough allowances for tied endings, a field in a slab, charge in r²SCAN's bands or a semimetal's gap on the k-mesh. They aren't statistical, and leave out the method's own error."}, "search": ["the learned potential PET-MAD, with D3's dispersion, relaxed 32 placings, and has a work of separation of 1.94 J/m² for this one", "CeO₂ ends, before relaxing and in one cell of its face, in O, Ce at 0.8 Å, O at 1.6 Å", "CaIn₂P₂ ends, before relaxing and in one cell of its face, in In, P at 1.2 Å, Ca at 3.0 Å"], "other_endings": [], "bonding": "shortest distance across 2.04 Å (In–O, the film's atom first); contacts within 1.17 times their covalent radii and 0.7 Å of both atoms' shortest: In–O 7.9 per nm² at 2.04 Å", "structure": {"cell_A": [[3.834, 0.0, 0.0], [-1.917, 3.32, 0.0], [0.0, 0.0, 57.6]], "symbols": "O Ce O O Ce O O Ce O O Ce O O Ce O O Ce O In P Ca P In In P Ca P In In P Ca P In", "substrate_atoms": 18, "positions_from_the_learned_potential_A": [[0.0, 0.0, 6.91], [1.92, 1.11, 7.66], [0.0, 2.21, 8.46], [1.92, 1.11, 9.98], [-0.0, 2.22, 10.78], [1.92, 3.32, 11.55], [0.0, 2.21, 13.12], [0.0, 0.0, 13.9], [1.92, 1.11, 14.68], [0.0, 0.0, 16.25], [1.92, 1.11, 17.03], [0.0, 2.21, 17.81], [1.92, 1.11, 19.43], [-0.0, 2.21, 20.12], [1.92, 3.32, 21.04], [-0.0, 2.21, 22.63], [1.91, 3.32, 23.25], [1.91, 1.1, 24.41], [1.91, 3.3, 50.69], [1.91, 1.09, 49.36], [-0.01, 2.2, 47.58], [1.91, 3.3, 45.69], [1.91, 1.09, 44.42], [1.9, 1.1, 41.65], [1.9, 3.31, 40.38], [-0.01, 2.21, 38.53], [1.9, 1.1, 36.68], [1.9, 3.31, 35.42], [1.91, 3.3, 32.64], [1.91, 1.09, 31.38], [-0.01, 2.19, 29.61], [1.91, 3.3, 27.64], [1.91, 1.09, 26.46]], "relaxed_positions_A": [[0.0, 0.0, 6.91], [1.92, 1.11, 7.66], [0.0, 2.21, 8.46], [1.92, 1.11, 9.98], [-0.0, 2.22, 10.78], [1.92, 3.32, 11.55], [0.0, 2.21, 13.12], [0.0, 0.0, 13.9], [1.92, 1.11, 14.68], [0.0, 0.0, 16.25], [1.92, 1.11, 17.03], [0.0, 2.21, 17.81], [1.92, 1.11, 19.41], [-0.0, 2.21, 20.14], [1.92, 3.32, 21.03], [-0.0, 2.21, 22.64], [1.92, 3.32, 23.25], [1.92, 1.1, 24.45], [1.91, 3.31, 50.7], [1.91, 1.09, 49.36], [-0.01, 2.2, 47.59], [1.91, 3.31, 45.69], [1.91, 1.09, 44.43], [1.91, 1.11, 41.66], [1.91, 3.32, 40.39], [-0.01, 2.21, 38.54], [1.9, 1.11, 36.69], [1.9, 3.32, 35.42], [1.91, 3.31, 32.65], [1.91, 1.09, 31.39], [-0.01, 2.2, 29.61], [1.91, 3.31, 27.68], [1.91, 1.1, 26.49]], "largest_force_eV_per_A": 0.011}, "notes_on_the_results": {"warnings": ["The slab of CeO₂ carries a field, by which its levels are put 0.16 eV lower at the interface than in its middle. The values are less sure for that.", "The slab of CaIn₂P₂ carries a field, by which its levels are put 0.92 eV lower at the interface than in its middle. The values are less sure for that.", "Alone, the slab of CaIn₂P₂ has states deep in its gap, as a face that isn't fully reconstructed does. Its bare levels, the dipole and the work may therefore be far from a real surface's, and so may the line-up where the crystals hardly bond.", "In r²SCAN's narrower gaps the two crystals' bands overlap, so charge that passes between them may make the offsets too small."]}, "run_times": ["structure search with the learned potential PET-MAD and D3 (33 atoms): 103 s on 16 vCPUs (AMD EPYC).", "r²SCAN+rVV10 potentials and edges of a bulk crystal in our DFT code (3 atoms): 14 s on 16 vCPUs (AMD EPYC).", "HSE06 band edges of a bulk crystal in our DFT code (3 atoms): 74 s on 16 vCPUs (AMD EPYC).", "r²SCAN+rVV10 potentials and edges of a bulk crystal in our DFT code (10 atoms): 14 s on 16 vCPUs (Intel Xeon).", "HSE06 band edges of a bulk crystal in our DFT code (10 atoms): 13 s on 16 vCPUs (Intel Xeon).", "r²SCAN+rVV10 relaxation of a slab in our DFT code, 2 runs (18 to 33 atoms): 60 to 1,038 s each on 16 vCPUs (AMD EPYC, Intel Xeon).", "r²SCAN+rVV10 single point of a slab in our DFT code, 2 runs (18 to 33 atoms): 52 to 649 s each on 16 vCPUs (Intel Xeon).", "r²SCAN+rVV10 relaxation of a slab in our DFT code (15 atoms): 39 s on 16 vCPUs (Intel Xeon).", "r²SCAN+rVV10 single point of a slab in our DFT code (15 atoms): 33 s on 16 vCPUs (Intel Xeon)."]}